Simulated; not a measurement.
{"series": "Pairs of an interstitial F with a defect on a site of Ga in wurtzite GaN, at the charge -2", "what_changes": "the partner", "about": "These values are gathered from the members' own records, and the series may have further members that aren't given here. A pair of members is compared in the methods that have both. The methods disagree on it if two put it in opposite orders, each by more than any stated margin, and it's otherwise too close to tell if one is within that margin. Signs are counted likewise. A percentage is null where the mean size is within the margin. Agreement between methods doesn't show that they're right.", "quantities": [{"quantity": "the relaxation volume with the Fermi level tied to the valence band's edge, in Å³", "methods_and_checks": ["Plane-wave PAW DFT, from supercells' stresses, with each method on its own lattice. Against measurements, and as a share of their mean size, HSE06 missed the volumes of 12 dopants in Si, Ge, GaAs and diamond by 20% on average, the pressure shifts of 16 levels in Si, Ge, GaAs and InP by 19%, and the traceless dipoles of 6 defects in Si and diamond by 26%, with every clear sign right. Most of those levels' shifts are largely the band's own. No other host was checked, and so no oxide or nitride."], "members": [{"member": "Be on a site of Ga", "note": "In the search this pair lay above its separated parts at every Fermi level, so it isn't bound, and would last only while they can't move.", "HSE06": 5.9, "DD-r²SCAN": 5.7, "r²SCAN": 5.5}, {"member": "Ca on a site of Ga", "HSE06": 19.4, "DD-r²SCAN": 19.0, "r²SCAN": 19.0}, {"member": "Cd on a site of Ga", "note": "In the search this pair lay above its separated parts at every Fermi level, so it isn't bound, and would last only while they can't move.", "HSE06": 17.3, "DD-r²SCAN": 16.9, "r²SCAN": 17.0}, {"member": "Li on a site of Ga", "HSE06": 10.6, "DD-r²SCAN": 10.3, "r²SCAN": 10.1}, {"member": "Mg on a site of Ga", "HSE06": 11.9, "DD-r²SCAN": 11.6, "r²SCAN": 11.6}, {"member": "Zn on a site of Ga", "note": "In the search this pair lay above its separated parts at every Fermi level, so it isn't bound, and would last only while they can't move.", "HSE06": 11.1, "DD-r²SCAN": 10.8, "r²SCAN": 10.6}, {"member": "a vacancy of Ga", "HSE06": 8.7, "DD-r²SCAN": 8.2, "r²SCAN": 7.9}], "agreement": {"margin": 0.7, "all methods": {"on_each_member's_sign": {"agree": 7, "disagree": 0}, "on_each_pair's_order": {"agree": 20, "disagree": 0, "too_close_to_tell": 1}}, "DD-r²SCAN against HSE06": {"on_each_member's_sign": {"agree": 7, "disagree": 0}, "on_each_pair's_order": {"agree": 20, "disagree": 0, "too_close_to_tell": 1}, "mean_difference": -0.343, "mean_absolute_difference_as_percent_of_the_mean_size": 2.8, "mean_absolute_difference_in_changes_between_members_as_percent_of_their_mean_size": 2.0}, "r²SCAN against HSE06": {"on_each_member's_sign": {"agree": 7, "disagree": 0}, "on_each_pair's_order": {"agree": 20, "disagree": 0, "too_close_to_tell": 1}, "mean_difference": -0.457, "mean_absolute_difference_as_percent_of_the_mean_size": 3.8, "mean_absolute_difference_in_changes_between_members_as_percent_of_their_mean_size": 3.4}}}]}